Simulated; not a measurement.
{"formula": "SrBi2HfO6", "space_group": "R3", "property": "elastic stiffness", "method": {"name": "r²SCAN, from the stresses under strains of about 1% with the atoms relaxed, at 0 K", "program": "dft", "known_error": "In our tests of r²SCAN on semiconductors and insulators without moments, the bulk modulus was typically 6% from the measured one (167 crystals), and the shear modulus 4%, mostly too high (57)."}, "notes": ["The constants are the independent ones, in Voigt's notation, with x along a and y in the plane of a and b.", "The values leave out spin–orbit coupling.", "The remaining notes are on the crystal's structure and ground state.", "With spin–orbit coupling a gap in r²SCAN is usually too narrow, so it needn't be nearer the real one than the gap without."], "caution": "The crystal's structure or ground state is in some doubt; see the notes after the results.", "structure": {"cell": {"a": 6.015, "c": 15.066}, "sites": [["Bi", "3a", 0, 0, 0], ["Bi", "3a", 0, 0, 0.4995], ["Sr", "3a", 0, 0, 0.7211], ["Hf", "3a", 0, 0, 0.2084], ["O", "9b", 0.0742, 0.4116, 0.7722], ["O", "9b", 0.0733, 0.7348, 0.2654]], "relaxed_in": "r²SCAN", "starting_structure": "a guess, made by putting other elements into a known structure and scaling its cell"}, "values": {"bulk_modulus_GPa": null, "shear_modulus_GPa": null, "young_modulus_GPa": null, "poisson_ratio": null, "elastically_stable": false, "elastic_constants_GPa": {"C11": 109, "C12": 106, "C13": 30.1, "C33": 79.6, "C44": 20.5, "C14": 1.1, "C15": -21.7}, "density_g_per_cm3": 8.23}, "ground_state": {"method": "r²SCAN", "program": "dft", "energy_above_hull_meV_per_atom": 103, "magnetic_order": "none"}, "notes_on_the_results": {"notes": ["The crystal is mechanically unstable, and has no moduli: a strain in the proportions ε₄ = −0.7, ε₆ = 1 lowers its energy.", "The remaining notes are on the crystal's structure and ground state.", "The crystal's relaxation moved far from the starting structure.", "Without spin–orbit coupling, a wide gap in r²SCAN of an oxide of Bi is typically within about 10% of the measured edge of absorption."]}, "run_times": {"this_property": ["r²SCAN relaxation in a fixed cell for the elastic constants, 5 runs (10 atoms, 5×5×5 k-mesh): from 9 s (5 steps) to 27 s (6 steps) on 16 vCPUs (AMD EPYC), summing to 1.7 min."]}}